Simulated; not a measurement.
{"formula": "V2Ru5P", "space_group": "Pbam", "property": "plasma frequency and Fermi velocity", "method": {"name": "r²SCAN", "program": "The DFT code and BoltzTraP2 26.3.1", "known_error": "In our tests on 28 metals, its plasma frequencies missed the measured ones by 13% in the median and were mostly too high, most of all in the magnets Fe and FeSn, at 1.7 and 2.6 times the measured."}, "notes": ["BoltzTraP2 interpolated the bands from 180 irreducible k-points. The sums over the Fermi surface are at 300 K, without spin–orbit coupling. The plasma frequency is Drude's, unscreened. All electrons are taken to have one mean free path λ, which isn't calculated. Correlations that make electrons heavier are left out."], "values": {"plasma_frequency_eV": 2.54, "rms_fermi_velocity_1e5_m_per_s": 3.13, "resistivity_times_mean_free_path_1e-16_ohm_m2": 24.8, "lowest_plasma_frequency_eV": 2.29, "highest_plasma_frequency_eV": 2.92, "resistivity_times_mean_free_path_along_best_axis_1e-16_ohm_m2": 19.7, "resistivity_times_mean_free_path_along_worst_axis_1e-16_ohm_m2": 30.7}, "structure": {"cell": {"a": 5.202, "b": 10.005, "c": 4.006}, "sites": [["V", "4g", 0.1429, 0.1415, 0], ["Ru", "2b", 0, 0, 0.5], ["Ru", "4g", 0.1692, 0.3941, 0], ["Ru", "4h", 0.1209, 0.7303, 0.5], ["P", "2d", 0, 0.5, 0.5]], "relaxed_in": "r²SCAN", "starting_structure": "a guess, made by putting other elements into another crystal's structure, and relaxing or resizing it with learned potentials"}, "ground_state": {"method": "r²SCAN", "program": "dft", "energy_above_hull_meV_per_atom": 0, "magnetic_order": "none"}, "notes_on_the_results": {"notes": ["The plasma frequency is 2.92 eV along c, 2.39 along b and 2.29 along a, with a root mean square of 2.54. On their own k-mesh, these sums have 0.33 states per eV and atom at the Fermi level.", "The resistivity times λ is 19.7 × 10⁻¹⁶ Ω m² along c, 26.5 along a and 30.7 along b, with a harmonic mean of 24.8."]}, "run_times": {"this_property": ["r²SCAN single point with band energies, 3 runs (16 atoms, 210 k-points): from 13 s (bands at 80 k-points) to 30 s (bands at 320 k-points) on 16 vCPUs (AMD EPYC), summing to 62 s.", "BoltzTraP2, band interpolation and Boltzmann transport, 2 runs (16 atoms): 3 s (9 bands, 80 irreducible k-points) and 4 s (10 bands, 180 irreducible k-points) on 4 vCPUs (AMD EPYC).", "Together these used 17 vCPU-minutes."]}}